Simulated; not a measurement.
{"series": "Diffusion of the Ti vacancy along interfaces of TiSi2 (C54)", "what_changes": "the liner or cap", "about": "These values are gathered from the members' own records, and the series may have further members that aren't given here. A pair of members is compared in the methods that have both. The methods disagree on it if two put it in opposite orders, each by more than any stated margin, and it's otherwise too close to tell if one is within that margin. Signs are counted likewise. A percentage is null where the mean size is within the margin. Agreement between methods doesn't show that they're right.", "quantities": [{"quantity": "migration barrier in the easiest direction, in eV", "methods_and_checks": [{"for": ["coherent interface of C54 TiSi2(001) with O-terminated α-quartz SiO2(0001)", "coincidence interface of C54 TiSi2(001) with N-terminated wurtzite AlN(000-1)", "coincidence interface of C54 TiSi2(001) with Ru(0001)", "coincidence interface of C54 TiSi2(001) with Si-terminated 3C-SiC(111)", "coincidence interface of C54 TiSi2(001) with bcc Ta(110)"], "about": "r²SCAN forms and saddles in the DFT code, from a learned potential's search, with the other methods as single points on those structures, scaled to their own lattices. They're at 0 K, with one defect in a small periodic cell. Each migration barrier counts from the lowest state in its own cell, so an interface that binds the mover can have a higher one than the crystal and still carry more. A migration barrier leaves out the cost of forming the defect. Antisites weren't sought beside a guest, while one of the host's own defects stands for any small group that was found with that atom less or more. Guests weren't tried inside the liner or cap. This sort missed its lab check, of activation energies along wires' interfaces. Differences between liners or caps were off by 0.39 eV, or 128% of their measured size. Real liners and caps are often amorphous, and ours are crystals."}, {"for": ["coincidence interface of C54 TiSi2(001) with hcp Co(0001)"], "about": "Each migration barrier counts from the lowest state in its own cell, so an interface that binds the mover can have a higher one than the crystal and still carry more. A migration barrier leaves out the cost of forming the defect. Antisites weren't sought beside a guest, while one of the host's own defects stands for any small group that was found with that atom less or more. Guests weren't tried inside the liner or cap. This sort missed its lab check, of activation energies along wires' interfaces. Differences between liners or caps were off by 0.39 eV, or 128% of their measured size. Real liners and caps are often amorphous, and ours are crystals."}, {"for": ["coincidence interface of C54 TiSi2(001) with two sheets of graphene"], "about": "r²SCAN+rVV10 forms and saddles in the DFT code, from a learned potential's search, with the other methods as single points on those structures, scaled to their own lattices. They're at 0 K, with one defect in a small periodic cell. Each migration barrier counts from the lowest state in its own cell, so an interface that binds the mover can have a higher one than the crystal and still carry more. A migration barrier leaves out the cost of forming the defect. Antisites weren't sought beside a guest, while one of the host's own defects stands for any small group that was found with that atom less or more. Guests weren't tried inside the liner or cap. This sort missed its lab check, of activation energies along wires' interfaces. Differences between liners or caps were off by 0.39 eV, or 128% of their measured size. Real liners and caps are often amorphous, and ours are crystals."}], "members": [{"member": "coherent interface of C54 TiSi2(001) with O-terminated α-quartz SiO2(0001)", "r²SCAN": 2.72, "PBEsol": 2.53, "RPBE": 2.47}, {"member": "coincidence interface of C54 TiSi2(001) with N-terminated wurtzite AlN(000-1)", "note": "At the interface its lowest form is Si on Ti and an empty site of Si, which in r²SCAN is 0.72 eV under the lowest listed one with no antisite. Unlike atoms of the wire have changed places beside the clean interface, so some may lie on the other element's sites. Sites here are named by their atoms in the clean cell. So a guest or vacancy in such an atom's place is really on the other sublattice, and its binding includes that antisite's removal, while the other element in its place restores the crystal's order.", "r²SCAN": 1.67, "PBEsol": 1.52, "RPBE": 1.51}, {"member": "coincidence interface of C54 TiSi2(001) with Ru(0001)", "r²SCAN": 2.4, "PBEsol": 2.42, "RPBE": 2.2}, {"member": "coincidence interface of C54 TiSi2(001) with Si-terminated 3C-SiC(111)", "note": "This cell has three times the area of our usual one for this interface, in which a defect can join its own image, so other movers' values in that one aren't strictly comparable. The clean interface already has Ti on a site of the crystal's Si (0.8 Å from the plane) and Si on a site of the crystal's Ti (1.4 Å from the plane). Sites here are named by their atoms in the clean cell. So a guest or vacancy in such an atom's place is really on the other sublattice, and its binding includes that antisite's removal, while the other element in its place restores the crystal's order.", "r²SCAN": 2.06, "PBEsol": 2.36, "RPBE": 1.99}, {"member": "coincidence interface of C54 TiSi2(001) with bcc Ta(110)", "note": "For the Ti vacancy, at the interface: in this narrow cell it can travel through its periodic image, by a closed row of displaced atoms or by leaving a part of itself behind, which is no lone defect's route. Such forms, and the hops whose proposed paths do so, were set aside. For the Ti vacancy, at the interface: its highest hop along [110] moves 5 atoms at once, by 9.2 Å in all, in a cell only 8.2 Å wide, so its barrier may depend on that width.", "r²SCAN": 2.54, "PBEsol": 2.69, "RPBE": 2.36}, {"member": "coincidence interface of C54 TiSi2(001) with hcp Co(0001)"}, {"member": "coincidence interface of C54 TiSi2(001) with two sheets of graphene", "note": "At the interface its lowest form is Ti on Si and an empty site of Ti, which in r²SCAN+rVV10 is 0.03 eV under the lowest listed one with no antisite. For the Ti vacancy, at the interface: in this narrow cell it can travel through its periodic image, by a closed row of displaced atoms or by leaving a part of itself behind, which is no lone defect's route. Such forms, and the hops whose proposed paths do so, were set aside. For the Ti vacancy, at the interface: in RPBE+D4, the program warns that its dispersion energy at its highest point along [110] may not compare with other structures'. The clean interface already has Si on a site of the crystal's Ti (2.0 Å from the plane). Sites here are named by their atoms in the clean cell. So a guest or vacancy in such an atom's place is really on the other sublattice, and its binding includes that antisite's removal, while the other element in its place restores the crystal's order.", "r²SCAN+rVV10": 2.28, "rev-vdW-DF2": 2.14, "RPBE+D4": 2.45}]}, {"quantity": "segregation energy of the lowest state, in eV (negative where it's bound)", "methods_and_checks": [{"for": ["coherent interface of C54 TiSi2(001) with O-terminated α-quartz SiO2(0001)", "coincidence interface of C54 TiSi2(001) with N-terminated wurtzite AlN(000-1)", "coincidence interface of C54 TiSi2(001) with Ru(0001)", "coincidence interface of C54 TiSi2(001) with Si-terminated 3C-SiC(111)", "coincidence interface of C54 TiSi2(001) with bcc Ta(110)"], "about": "r²SCAN forms and saddles in the DFT code, from a learned potential's search, with the other methods as single points on those structures, scaled to their own lattices. They're at 0 K, with one defect in a small periodic cell. Each migration barrier counts from the lowest state in its own cell, so an interface that binds the mover can have a higher one than the crystal and still carry more. A migration barrier leaves out the cost of forming the defect. Antisites weren't sought beside a guest, while one of the host's own defects stands for any small group that was found with that atom less or more. Guests weren't tried inside the liner or cap. This sort missed its lab check, of activation energies along wires' interfaces. Differences between liners or caps were off by 0.39 eV, or 128% of their measured size. Real liners and caps are often amorphous, and ours are crystals. "}, {"for": ["coincidence interface of C54 TiSi2(001) with hcp Co(0001)"], "about": "Each migration barrier counts from the lowest state in its own cell, so an interface that binds the mover can have a higher one than the crystal and still carry more. A migration barrier leaves out the cost of forming the defect. Antisites weren't sought beside a guest, while one of the host's own defects stands for any small group that was found with that atom less or more. Guests weren't tried inside the liner or cap. This sort missed its lab check, of activation energies along wires' interfaces. Differences between liners or caps were off by 0.39 eV, or 128% of their measured size. Real liners and caps are often amorphous, and ours are crystals. "}, {"for": ["coincidence interface of C54 TiSi2(001) with two sheets of graphene"], "about": "r²SCAN+rVV10 forms and saddles in the DFT code, from a learned potential's search, with the other methods as single points on those structures, scaled to their own lattices. They're at 0 K, with one defect in a small periodic cell. Each migration barrier counts from the lowest state in its own cell, so an interface that binds the mover can have a higher one than the crystal and still carry more. A migration barrier leaves out the cost of forming the defect. Antisites weren't sought beside a guest, while one of the host's own defects stands for any small group that was found with that atom less or more. Guests weren't tried inside the liner or cap. This sort missed its lab check, of activation energies along wires' interfaces. Differences between liners or caps were off by 0.39 eV, or 128% of their measured size. Real liners and caps are often amorphous, and ours are crystals. "}], "members": [{"member": "coherent interface of C54 TiSi2(001) with O-terminated α-quartz SiO2(0001)", "r²SCAN": -2.19, "PBEsol": -1.87, "RPBE": -2.1}, {"member": "coincidence interface of C54 TiSi2(001) with N-terminated wurtzite AlN(000-1)", "note": "At the interface its lowest form is Si on Ti and an empty site of Si, which in r²SCAN is 0.72 eV under the lowest listed one with no antisite. Unlike atoms of the wire have changed places beside the clean interface, so some may lie on the other element's sites. Sites here are named by their atoms in the clean cell. So a guest or vacancy in such an atom's place is really on the other sublattice, and its binding includes that antisite's removal, while the other element in its place restores the crystal's order.", "r²SCAN": -2.05, "PBEsol": -1.93, "RPBE": -1.85}, {"member": "coincidence interface of C54 TiSi2(001) with Ru(0001)", "r²SCAN": -1.15, "PBEsol": -1.1, "RPBE": -1.04}, {"member": "coincidence interface of C54 TiSi2(001) with Si-terminated 3C-SiC(111)", "note": "This cell has three times the area of our usual one for this interface, in which a defect can join its own image, so other movers' values in that one aren't strictly comparable. The clean interface already has Ti on a site of the crystal's Si (0.8 Å from the plane) and Si on a site of the crystal's Ti (1.4 Å from the plane). Sites here are named by their atoms in the clean cell. So a guest or vacancy in such an atom's place is really on the other sublattice, and its binding includes that antisite's removal, while the other element in its place restores the crystal's order.", "r²SCAN": -2.17, "PBEsol": -1.97, "RPBE": -1.89}, {"member": "coincidence interface of C54 TiSi2(001) with bcc Ta(110)", "note": "For the Ti vacancy, at the interface: in this narrow cell it can travel through its periodic image, by a closed row of displaced atoms or by leaving a part of itself behind, which is no lone defect's route. Such forms, and the hops whose proposed paths do so, were set aside. For the Ti vacancy, at the interface: its highest hop along [110] moves 5 atoms at once, by 9.2 Å in all, in a cell only 8.2 Å wide, so its barrier may depend on that width.", "r²SCAN": -2.38, "PBEsol": -2.3, "RPBE": -2.16}, {"member": "coincidence interface of C54 TiSi2(001) with hcp Co(0001)"}, {"member": "coincidence interface of C54 TiSi2(001) with two sheets of graphene", "note": "At the interface its lowest form is Ti on Si and an empty site of Ti, which in r²SCAN+rVV10 is 0.03 eV under the lowest listed one with no antisite. For the Ti vacancy, at the interface: in this narrow cell it can travel through its periodic image, by a closed row of displaced atoms or by leaving a part of itself behind, which is no lone defect's route. Such forms, and the hops whose proposed paths do so, were set aside. For the Ti vacancy, at the interface: in RPBE+D4, the program warns that its dispersion energy at its highest point along [110] may not compare with other structures'. The clean interface already has Si on a site of the crystal's Ti (2.0 Å from the plane). Sites here are named by their atoms in the clean cell. So a guest or vacancy in such an atom's place is really on the other sublattice, and its binding includes that antisite's removal, while the other element in its place restores the crystal's order.", "r²SCAN+rVV10": -2.39, "rev-vdW-DF2": -2.17, "RPBE+D4": -2.87}]}, {"quantity": "migration barrier in the easiest direction less the perfect crystal's, in eV", "methods_and_checks": [{"for": ["coherent interface of C54 TiSi2(001) with O-terminated α-quartz SiO2(0001)", "coincidence interface of C54 TiSi2(001) with N-terminated wurtzite AlN(000-1)", "coincidence interface of C54 TiSi2(001) with Ru(0001)", "coincidence interface of C54 TiSi2(001) with Si-terminated 3C-SiC(111)", "coincidence interface of C54 TiSi2(001) with bcc Ta(110)"], "about": "r²SCAN forms and saddles in the DFT code, from a learned potential's search, with the other methods as single points on those structures, scaled to their own lattices. They're at 0 K, with one defect in a small periodic cell. Each migration barrier counts from the lowest state in its own cell, so an interface that binds the mover can have a higher one than the crystal and still carry more. A migration barrier leaves out the cost of forming the defect. Antisites weren't sought beside a guest, while one of the host's own defects stands for any small group that was found with that atom less or more. Guests weren't tried inside the liner or cap. This sort missed its lab check, of activation energies along wires' interfaces. Differences between liners or caps were off by 0.39 eV, or 128% of their measured size. Real liners and caps are often amorphous, and ours are crystals."}, {"for": ["coincidence interface of C54 TiSi2(001) with hcp Co(0001)"], "about": "Each migration barrier counts from the lowest state in its own cell, so an interface that binds the mover can have a higher one than the crystal and still carry more. A migration barrier leaves out the cost of forming the defect. Antisites weren't sought beside a guest, while one of the host's own defects stands for any small group that was found with that atom less or more. Guests weren't tried inside the liner or cap. This sort missed its lab check, of activation energies along wires' interfaces. Differences between liners or caps were off by 0.39 eV, or 128% of their measured size. Real liners and caps are often amorphous, and ours are crystals."}, {"for": ["coincidence interface of C54 TiSi2(001) with two sheets of graphene"], "about": "r²SCAN+rVV10 forms and saddles in the DFT code, from a learned potential's search, with the other methods as single points on those structures, scaled to their own lattices. They're at 0 K, with one defect in a small periodic cell. Each migration barrier counts from the lowest state in its own cell, so an interface that binds the mover can have a higher one than the crystal and still carry more. A migration barrier leaves out the cost of forming the defect. Antisites weren't sought beside a guest, while one of the host's own defects stands for any small group that was found with that atom less or more. Guests weren't tried inside the liner or cap. This sort missed its lab check, of activation energies along wires' interfaces. Differences between liners or caps were off by 0.39 eV, or 128% of their measured size. Real liners and caps are often amorphous, and ours are crystals."}], "members": [{"member": "coherent interface of C54 TiSi2(001) with O-terminated α-quartz SiO2(0001)", "r²SCAN": -1.13, "PBEsol": -1.32, "RPBE": -1.1}, {"member": "coincidence interface of C54 TiSi2(001) with N-terminated wurtzite AlN(000-1)", "note": "At the interface its lowest form is Si on Ti and an empty site of Si, which in r²SCAN is 0.72 eV under the lowest listed one with no antisite. Unlike atoms of the wire have changed places beside the clean interface, so some may lie on the other element's sites. Sites here are named by their atoms in the clean cell. So a guest or vacancy in such an atom's place is really on the other sublattice, and its binding includes that antisite's removal, while the other element in its place restores the crystal's order.", "r²SCAN": -2.18, "PBEsol": -2.32, "RPBE": -2.06}, {"member": "coincidence interface of C54 TiSi2(001) with Ru(0001)", "r²SCAN": -1.45, "PBEsol": -1.42, "RPBE": -1.37}, {"member": "coincidence interface of C54 TiSi2(001) with Si-terminated 3C-SiC(111)", "note": "This cell has three times the area of our usual one for this interface, in which a defect can join its own image, so other movers' values in that one aren't strictly comparable. The clean interface already has Ti on a site of the crystal's Si (0.8 Å from the plane) and Si on a site of the crystal's Ti (1.4 Å from the plane). Sites here are named by their atoms in the clean cell. So a guest or vacancy in such an atom's place is really on the other sublattice, and its binding includes that antisite's removal, while the other element in its place restores the crystal's order.", "r²SCAN": -1.78, "PBEsol": -1.49, "RPBE": -1.59}, {"member": "coincidence interface of C54 TiSi2(001) with bcc Ta(110)", "note": "For the Ti vacancy, at the interface: in this narrow cell it can travel through its periodic image, by a closed row of displaced atoms or by leaving a part of itself behind, which is no lone defect's route. Such forms, and the hops whose proposed paths do so, were set aside. For the Ti vacancy, at the interface: its highest hop along [110] moves 5 atoms at once, by 9.2 Å in all, in a cell only 8.2 Å wide, so its barrier may depend on that width.", "r²SCAN": -1.31, "PBEsol": -1.15, "RPBE": -1.21}, {"member": "coincidence interface of C54 TiSi2(001) with hcp Co(0001)"}, {"member": "coincidence interface of C54 TiSi2(001) with two sheets of graphene", "note": "At the interface its lowest form is Ti on Si and an empty site of Ti, which in r²SCAN+rVV10 is 0.03 eV under the lowest listed one with no antisite. For the Ti vacancy, at the interface: in this narrow cell it can travel through its periodic image, by a closed row of displaced atoms or by leaving a part of itself behind, which is no lone defect's route. Such forms, and the hops whose proposed paths do so, were set aside. For the Ti vacancy, at the interface: in RPBE+D4, the program warns that its dispersion energy at its highest point along [110] may not compare with other structures'. The clean interface already has Si on a site of the crystal's Ti (2.0 Å from the plane). Sites here are named by their atoms in the clean cell. So a guest or vacancy in such an atom's place is really on the other sublattice, and its binding includes that antisite's removal, while the other element in its place restores the crystal's order.", "r²SCAN+rVV10": -1.63, "rev-vdW-DF2": -1.52, "RPBE+D4": -1.53}]}, {"quantity": "activation energy of that mover's dilute flux in the easiest direction less the perfect crystal's, in eV (with the segregation energy counted)", "methods_and_checks": [{"for": ["coherent interface of C54 TiSi2(001) with O-terminated α-quartz SiO2(0001)", "coincidence interface of C54 TiSi2(001) with N-terminated wurtzite AlN(000-1)", "coincidence interface of C54 TiSi2(001) with Ru(0001)", "coincidence interface of C54 TiSi2(001) with Si-terminated 3C-SiC(111)", "coincidence interface of C54 TiSi2(001) with bcc Ta(110)"], "about": "r²SCAN forms and saddles in the DFT code, from a learned potential's search, with the other methods as single points on those structures, scaled to their own lattices. They're at 0 K, with one defect in a small periodic cell. Each migration barrier counts from the lowest state in its own cell, so an interface that binds the mover can have a higher one than the crystal and still carry more. A migration barrier leaves out the cost of forming the defect. Antisites weren't sought beside a guest, while one of the host's own defects stands for any small group that was found with that atom less or more. Guests weren't tried inside the liner or cap. This sort missed its lab check, of activation energies along wires' interfaces. Differences between liners or caps were off by 0.39 eV, or 128% of their measured size. Real liners and caps are often amorphous, and ours are crystals. "}, {"for": ["coincidence interface of C54 TiSi2(001) with hcp Co(0001)"], "about": "Each migration barrier counts from the lowest state in its own cell, so an interface that binds the mover can have a higher one than the crystal and still carry more. A migration barrier leaves out the cost of forming the defect. Antisites weren't sought beside a guest, while one of the host's own defects stands for any small group that was found with that atom less or more. Guests weren't tried inside the liner or cap. This sort missed its lab check, of activation energies along wires' interfaces. Differences between liners or caps were off by 0.39 eV, or 128% of their measured size. Real liners and caps are often amorphous, and ours are crystals. "}, {"for": ["coincidence interface of C54 TiSi2(001) with two sheets of graphene"], "about": "r²SCAN+rVV10 forms and saddles in the DFT code, from a learned potential's search, with the other methods as single points on those structures, scaled to their own lattices. They're at 0 K, with one defect in a small periodic cell. Each migration barrier counts from the lowest state in its own cell, so an interface that binds the mover can have a higher one than the crystal and still carry more. A migration barrier leaves out the cost of forming the defect. Antisites weren't sought beside a guest, while one of the host's own defects stands for any small group that was found with that atom less or more. Guests weren't tried inside the liner or cap. This sort missed its lab check, of activation energies along wires' interfaces. Differences between liners or caps were off by 0.39 eV, or 128% of their measured size. Real liners and caps are often amorphous, and ours are crystals. "}], "members": [{"member": "coherent interface of C54 TiSi2(001) with O-terminated α-quartz SiO2(0001)", "r²SCAN": -3.32, "PBEsol": -3.19, "RPBE": -3.2}, {"member": "coincidence interface of C54 TiSi2(001) with N-terminated wurtzite AlN(000-1)", "note": "At the interface its lowest form is Si on Ti and an empty site of Si, which in r²SCAN is 0.72 eV under the lowest listed one with no antisite. Unlike atoms of the wire have changed places beside the clean interface, so some may lie on the other element's sites. Sites here are named by their atoms in the clean cell. So a guest or vacancy in such an atom's place is really on the other sublattice, and its binding includes that antisite's removal, while the other element in its place restores the crystal's order.", "r²SCAN": -4.23, "PBEsol": -4.26, "RPBE": -3.92}, {"member": "coincidence interface of C54 TiSi2(001) with Ru(0001)", "r²SCAN": -2.6, "PBEsol": -2.52, "RPBE": -2.41}, {"member": "coincidence interface of C54 TiSi2(001) with Si-terminated 3C-SiC(111)", "note": "This cell has three times the area of our usual one for this interface, in which a defect can join its own image, so other movers' values in that one aren't strictly comparable. The clean interface already has Ti on a site of the crystal's Si (0.8 Å from the plane) and Si on a site of the crystal's Ti (1.4 Å from the plane). Sites here are named by their atoms in the clean cell. So a guest or vacancy in such an atom's place is really on the other sublattice, and its binding includes that antisite's removal, while the other element in its place restores the crystal's order.", "r²SCAN": -3.95, "PBEsol": -3.46, "RPBE": -3.48}, {"member": "coincidence interface of C54 TiSi2(001) with bcc Ta(110)", "note": "For the Ti vacancy, at the interface: in this narrow cell it can travel through its periodic image, by a closed row of displaced atoms or by leaving a part of itself behind, which is no lone defect's route. Such forms, and the hops whose proposed paths do so, were set aside. For the Ti vacancy, at the interface: its highest hop along [110] moves 5 atoms at once, by 9.2 Å in all, in a cell only 8.2 Å wide, so its barrier may depend on that width.", "r²SCAN": -3.68, "PBEsol": -3.45, "RPBE": -3.37}, {"member": "coincidence interface of C54 TiSi2(001) with hcp Co(0001)"}, {"member": "coincidence interface of C54 TiSi2(001) with two sheets of graphene", "note": "At the interface its lowest form is Ti on Si and an empty site of Ti, which in r²SCAN+rVV10 is 0.03 eV under the lowest listed one with no antisite. For the Ti vacancy, at the interface: in this narrow cell it can travel through its periodic image, by a closed row of displaced atoms or by leaving a part of itself behind, which is no lone defect's route. Such forms, and the hops whose proposed paths do so, were set aside. For the Ti vacancy, at the interface: in RPBE+D4, the program warns that its dispersion energy at its highest point along [110] may not compare with other structures'. The clean interface already has Si on a site of the crystal's Ti (2.0 Å from the plane). Sites here are named by their atoms in the clean cell. So a guest or vacancy in such an atom's place is really on the other sublattice, and its binding includes that antisite's removal, while the other element in its place restores the crystal's order.", "r²SCAN+rVV10": -4.01, "rev-vdW-DF2": -3.7, "RPBE+D4": -4.4}]}]}